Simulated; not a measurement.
{"series": "P in intermetallic compounds, at vacancies", "what_changes": "the host", "about": "These values are gathered from the members' own records, and the series may have further members that aren't given here. A pair of members is compared in the methods that have both. The methods disagree on it if two put it in opposite orders, each by more than any stated margin, and it's otherwise too close to tell if one is within that margin. Signs are counted likewise. A percentage is null where the mean size is within the margin. Agreement between methods doesn't show that they're right.", "quantities": [{"quantity": "the static solution energy from the guest's element, with the removed atom going to its own pure element, in eV", "methods_and_checks": ["The guest's element is taken as P₂ gas, which is not its standard state. Calculated in VASP, in an ideal crystal, at r²SCAN's structures, which began from learned potentials' searches. The other methods are single points. We found no sound measurement for this sort of guest and host, so these values are unchecked."], "members": [{"member": "Al₃Sc (Al site)", "r²SCAN": -0.57, "r²SCAN+rVV10": -0.77, "PBEsol": -0.95, "RPBE": -0.3}, {"member": "Al₃Sc (Sc site)", "r²SCAN": 2.07, "r²SCAN+rVV10": 1.93, "PBEsol": 1.64, "RPBE": 1.95}, {"member": "TiAl (Al site)", "note": "Its own record lists a doubt.", "r²SCAN": -1.47, "r²SCAN+rVV10": -1.68, "PBEsol": -1.86, "RPBE": -1.05}, {"member": "TiAl (Ti site)", "note": "That vacancy isn't a plain one: with the guest a host atom takes another element's site. Its own record lists a doubt.", "r²SCAN": -1.32, "r²SCAN+rVV10": -1.54, "PBEsol": -1.79, "RPBE": -0.98}, {"member": "TiAl₃ (Al site)", "note": "Al has 2 kinds of site, and its lowest vacancy found is on the Wyckoff site 2b with or without the guest.", "r²SCAN": -1.43, "r²SCAN+rVV10": -1.65, "PBEsol": -1.84, "RPBE": -1.06}, {"member": "TiAl₃ (Ti site)", "note": "That vacancy isn't a plain one: with the guest a host atom takes another element's site.", "r²SCAN": 0.99, "r²SCAN+rVV10": 0.78, "PBEsol": 0.39, "RPBE": 1.08}, {"member": "CoAl (Al site)", "note": "Its own record lists a doubt.", "r²SCAN": 0.14, "r²SCAN+rVV10": -0.08, "PBEsol": -0.63, "RPBE": 0.25}, {"member": "CoAl (Co site)", "note": "Its own record lists a doubt.", "r²SCAN": 1.75, "r²SCAN+rVV10": 1.55, "PBEsol": 1.21, "RPBE": 1.74}, {"member": "NiAl (Al site)", "note": "That vacancy isn't a plain one: when alone a host atom takes another element's site.", "r²SCAN": 0.22, "r²SCAN+rVV10": 0.0, "PBEsol": -0.34, "RPBE": 0.44}, {"member": "NiAl (Ni site)", "r²SCAN": 1.29, "r²SCAN+rVV10": 1.09, "PBEsol": 0.82, "RPBE": 1.38}, {"member": "Ni₂Al₃ (Al site)", "note": "Al has 2 kinds of site, and its lowest vacancy found is on the Wyckoff site 1a alone, and on the site 2d with the guest, so the binding energy includes that move.", "r²SCAN": -0.48, "r²SCAN+rVV10": -0.7, "PBEsol": -0.84, "RPBE": -0.11}, {"member": "Ni₂Al₃ (Ni site)", "r²SCAN": 1.08, "r²SCAN+rVV10": 0.87, "PBEsol": 0.74, "RPBE": 1.31}, {"member": "Ni₃Al (Al site)", "note": "Its own record lists a doubt.", "r²SCAN": -0.43, "r²SCAN+rVV10": -0.67, "PBEsol": -0.92, "RPBE": -0.06}, {"member": "Ni₃Al (Ni site)", "note": "Its own record lists a doubt.", "r²SCAN": -2.05, "r²SCAN+rVV10": -2.26, "PBEsol": -2.4, "RPBE": -1.56}, {"member": "CuAl₂ (Al site)", "r²SCAN": -0.4, "r²SCAN+rVV10": -0.56, "PBEsol": -0.66, "RPBE": -0.18}, {"member": "CuAl₂ (Cu site)", "r²SCAN": 0.07, "r²SCAN+rVV10": -0.14, "PBEsol": -0.4, "RPBE": 0.11}, {"member": "NbAl₃ (Al site)", "note": "Al has 2 kinds of site, and its lowest vacancy found is on the Wyckoff site 2b alone, and on the site 4d with the guest, so the binding energy includes that move.", "r²SCAN": -0.21, "r²SCAN+rVV10": -0.42, "PBEsol": -0.65, "RPBE": 0.1}, {"member": "NbAl₃ (Nb site)", "r²SCAN": 2.27, "r²SCAN+rVV10": 2.09, "PBEsol": 1.49, "RPBE": 1.99}, {"member": "Mo₃Al (Al site)", "r²SCAN": -0.78, "r²SCAN+rVV10": -1.02, "PBEsol": -1.26, "RPBE": -0.45}, {"member": "Mo₃Al (Mo site)", "note": "That vacancy isn't a plain one: with the guest a host atom takes another element's site.", "r²SCAN": -0.1, "r²SCAN+rVV10": -0.31, "PBEsol": -0.49, "RPBE": 0.22}, {"member": "RuAl (Al site)", "note": "That vacancy isn't a plain one: when alone a host atom takes another element's site.", "r²SCAN": -1.11, "r²SCAN+rVV10": -1.35, "PBEsol": -1.62, "RPBE": -0.76}, {"member": "RuAl (Ru site)", "note": "That vacancy isn't a plain one: with the guest a host atom takes another element's site.", "r²SCAN": -1.17, "r²SCAN+rVV10": -1.38, "PBEsol": -1.47, "RPBE": -0.69}, {"member": "Ru₂Al₃ (Al site)", "note": "Al has 2 kinds of site, and its lowest vacancy found is on the Wyckoff site 4e with or without the guest.", "r²SCAN": -1.05, "r²SCAN+rVV10": -1.27, "PBEsol": -1.58, "RPBE": -0.8}, {"member": "Ru₂Al₃ (Ru site)", "note": "That vacancy isn't a plain one: with the guest a host atom takes another element's site.", "r²SCAN": -0.08, "r²SCAN+rVV10": -0.31, "PBEsol": -0.72, "RPBE": 0.11}, {"member": "RhAl (Al site)", "note": "Its own record lists a doubt.", "r²SCAN": 1.84, "r²SCAN+rVV10": 1.62, "PBEsol": 1.14, "RPBE": 1.86}, {"member": "RhAl (Rh site)", "note": "Its own record lists a doubt.", "r²SCAN": 2.87, "r²SCAN+rVV10": 2.67, "PBEsol": 2.15, "RPBE": 2.68}, {"member": "OsAl (Al site)", "note": "That vacancy isn't a plain one: when alone a host atom takes another element's site.", "r²SCAN": -0.59, "r²SCAN+rVV10": -0.82, "PBEsol": -1.13, "RPBE": -0.28}, {"member": "OsAl (Os site)", "note": "That vacancy isn't a plain one: with the guest a host atom takes another element's site.", "r²SCAN": -0.59, "r²SCAN+rVV10": -0.79, "PBEsol": -1.05, "RPBE": -0.24}, {"member": "IrAl (Al site)", "note": "Its own record lists a doubt.", "r²SCAN": 3.0, "r²SCAN+rVV10": 2.8, "PBEsol": 2.01, "RPBE": 2.62}, {"member": "IrAl (Ir site)", "note": "Its own record lists a doubt.", "r²SCAN": 2.78, "r²SCAN+rVV10": 2.58, "PBEsol": 1.89, "RPBE": 2.46}, {"member": "PtAl₂ (Al site)", "note": "In the lowest interstitial at least one of the host's atoms has left its own site, which may take a high barrier. The values assume that such an atom stays near, though it may go off altogether and leave the guest with a vacancy. By the quicker settings, the guest in the undisturbed crystal lies about 2.0 eV higher, and would have a higher solution energy, a stronger binding to vacancies and perhaps a lower barrier, by up to that much. Its own record lists a doubt.", "r²SCAN": -0.07, "r²SCAN+rVV10": -0.28, "PBEsol": -0.45, "RPBE": 0.2}, {"member": "PtAl₂ (Pt site)", "note": "In the lowest interstitial at least one of the host's atoms has left its own site, which may take a high barrier. The values assume that such an atom stays near, though it may go off altogether and leave the guest with a vacancy. By the quicker settings, the guest in the undisturbed crystal lies about 2.0 eV higher, and would have a higher solution energy, a stronger binding to vacancies and perhaps a lower barrier, by up to that much. Its own record lists a doubt.", "r²SCAN": 0.26, "r²SCAN+rVV10": 0.03, "PBEsol": -0.07, "RPBE": 0.57}, {"member": "AuAl₂ (Al site)", "note": "In the lowest interstitial at least one of the host's atoms has left its own site, which may take a high barrier. The values assume that such an atom stays near, though it may go off altogether and leave the guest with a vacancy. By the quicker settings, the guest in the undisturbed crystal lies about 0.4 eV higher, and would have a higher solution energy, a stronger binding to vacancies and perhaps a lower barrier, by up to that much. Its own record lists a doubt.", "r²SCAN": 0.36, "r²SCAN+rVV10": 0.16, "PBEsol": 0.06, "RPBE": 0.71}, {"member": "AuAl₂ (Au site)", "note": "In the lowest interstitial at least one of the host's atoms has left its own site, which may take a high barrier. The values assume that such an atom stays near, though it may go off altogether and leave the guest with a vacancy. By the quicker settings, the guest in the undisturbed crystal lies about 0.4 eV higher, and would have a higher solution energy, a stronger binding to vacancies and perhaps a lower barrier, by up to that much. Its own record lists a doubt.", "r²SCAN": -0.03, "r²SCAN+rVV10": -0.25, "PBEsol": -0.07, "RPBE": 0.56}], "agreement": {"margin": 0.03, "all methods": {"on_each_member's_sign": {"agree": 25, "disagree": 9}, "on_each_pair's_order": {"agree": 526, "disagree": 20, "too_close_to_tell": 15}}, "r²SCAN+rVV10 against r²SCAN": {"on_each_member's_sign": {"agree": 29, "disagree": 2, "too_close_to_tell": 3}, "on_each_pair's_order": {"agree": 549, "disagree": 0, "too_close_to_tell": 12}, "mean_difference": -0.21, "mean_absolute_difference_as_percent_of_the_mean_size": 20.4, "mean_absolute_difference_in_changes_between_members_as_percent_of_their_mean_size": 1.4}, "PBEsol against r²SCAN": {"on_each_member's_sign": {"agree": 29, "disagree": 4, "too_close_to_tell": 1}, "on_each_pair's_order": {"agree": 534, "disagree": 14, "too_close_to_tell": 13}, "mean_difference": -0.491, "mean_absolute_difference_as_percent_of_the_mean_size": 47.9, "mean_absolute_difference_in_changes_between_members_as_percent_of_their_mean_size": 13.7}, "RPBE against r²SCAN": {"on_each_member's_sign": {"agree": 29, "disagree": 4, "too_close_to_tell": 1}, "on_each_pair's_order": {"agree": 538, "disagree": 10, "too_close_to_tell": 13}, "mean_difference": 0.199, "mean_absolute_difference_as_percent_of_the_mean_size": 26.8, "mean_absolute_difference_in_changes_between_members_as_percent_of_their_mean_size": 17.0}}}, {"quantity": "the static binding energy of an interstitial guest to the vacancy, positive where they attract, in eV", "methods_and_checks": ["Calculated in VASP, in an ideal crystal, at r²SCAN's structures, which began from learned potentials' searches. The other methods are single points. We found no sound measurement for this sort of guest and host, so these values are unchecked."], "members": [{"member": "Al₃Sc (Al site)", "r²SCAN": 3.03, "r²SCAN+rVV10": 3.13, "PBEsol": 3.32, "RPBE": 2.81}, {"member": "Al₃Sc (Sc site)", "r²SCAN": 1.34, "r²SCAN+rVV10": 1.39, "PBEsol": 1.63, "RPBE": 1.38}, {"member": "TiAl (Al site)", "note": "Its own record lists a doubt.", "r²SCAN": 4.5, "r²SCAN+rVV10": 4.63, "PBEsol": 4.29, "RPBE": 3.93}, {"member": "TiAl (Ti site)", "note": "That vacancy isn't a plain one: with the guest a host atom takes another element's site. Its own record lists a doubt.", "r²SCAN": 3.37, "r²SCAN+rVV10": 3.49, "PBEsol": 3.31, "RPBE": 2.95}, {"member": "TiAl₃ (Al site)", "note": "Al has 2 kinds of site, and its lowest vacancy found is on the Wyckoff site 2b with or without the guest.", "r²SCAN": 4.45, "r²SCAN+rVV10": 4.55, "PBEsol": 4.62, "RPBE": 4.18}, {"member": "TiAl₃ (Ti site)", "note": "That vacancy isn't a plain one: with the guest a host atom takes another element's site.", "r²SCAN": 2.21, "r²SCAN+rVV10": 2.29, "PBEsol": 2.43, "RPBE": 2.15}, {"member": "CoAl (Al site)", "note": "Its own record lists a doubt.", "r²SCAN": 8.46, "r²SCAN+rVV10": 8.65, "PBEsol": 8.15, "RPBE": 7.1}, {"member": "CoAl (Co site)", "note": "Its own record lists a doubt.", "r²SCAN": 4.64, "r²SCAN+rVV10": 4.77, "PBEsol": 4.21, "RPBE": 3.74}, {"member": "NiAl (Al site)", "note": "That vacancy isn't a plain one: when alone a host atom takes another element's site.", "r²SCAN": 5.42, "r²SCAN+rVV10": 5.55, "PBEsol": 5.25, "RPBE": 4.66}, {"member": "NiAl (Ni site)", "r²SCAN": 3.16, "r²SCAN+rVV10": 3.27, "PBEsol": 3.03, "RPBE": 2.72}, {"member": "Ni₂Al₃ (Al site)", "note": "Al has 2 kinds of site, and its lowest vacancy found is on the Wyckoff site 1a alone, and on the site 2d with the guest, so the binding energy includes that move.", "r²SCAN": 3.62, "r²SCAN+rVV10": 3.64, "PBEsol": 3.48, "RPBE": 3.15}, {"member": "Ni₂Al₃ (Ni site)", "r²SCAN": 0.99, "r²SCAN+rVV10": 0.95, "PBEsol": 0.81, "RPBE": 0.92}, {"member": "Ni₃Al (Al site)", "note": "Its own record lists a doubt.", "r²SCAN": 3.76, "r²SCAN+rVV10": 3.97, "PBEsol": 3.9, "RPBE": 3.15}, {"member": "Ni₃Al (Ni site)", "note": "Its own record lists a doubt.", "r²SCAN": 3.21, "r²SCAN+rVV10": 3.38, "PBEsol": 3.11, "RPBE": 2.63}, {"member": "CuAl₂ (Al site)", "r²SCAN": 1.87, "r²SCAN+rVV10": 1.97, "PBEsol": 2.11, "RPBE": 1.66}, {"member": "CuAl₂ (Cu site)", "r²SCAN": 1.21, "r²SCAN+rVV10": 1.29, "PBEsol": 1.49, "RPBE": 1.08}, {"member": "NbAl₃ (Al site)", "note": "Al has 2 kinds of site, and its lowest vacancy found is on the Wyckoff site 2b alone, and on the site 4d with the guest, so the binding energy includes that move.", "r²SCAN": 5.85, "r²SCAN+rVV10": 5.95, "PBEsol": 5.68, "RPBE": 5.18}, {"member": "NbAl₃ (Nb site)", "r²SCAN": 3.72, "r²SCAN+rVV10": 3.78, "PBEsol": 3.73, "RPBE": 3.58}, {"member": "Mo₃Al (Al site)", "r²SCAN": 7.95, "r²SCAN+rVV10": 8.15, "PBEsol": 8.06, "RPBE": 7.33}, {"member": "Mo₃Al (Mo site)", "note": "That vacancy isn't a plain one: with the guest a host atom takes another element's site.", "r²SCAN": 6.82, "r²SCAN+rVV10": 7.03, "PBEsol": 6.9, "RPBE": 6.2}, {"member": "RuAl (Al site)", "note": "That vacancy isn't a plain one: when alone a host atom takes another element's site.", "r²SCAN": 6.82, "r²SCAN+rVV10": 7.05, "PBEsol": 7.05, "RPBE": 6.32}, {"member": "RuAl (Ru site)", "note": "That vacancy isn't a plain one: with the guest a host atom takes another element's site.", "r²SCAN": 4.81, "r²SCAN+rVV10": 5.01, "PBEsol": 4.87, "RPBE": 4.31}, {"member": "Ru₂Al₃ (Al site)", "note": "Al has 2 kinds of site, and its lowest vacancy found is on the Wyckoff site 4e with or without the guest.", "r²SCAN": 5.99, "r²SCAN+rVV10": 6.14, "PBEsol": 5.89, "RPBE": 5.3}, {"member": "Ru₂Al₃ (Ru site)", "note": "That vacancy isn't a plain one: with the guest a host atom takes another element's site.", "r²SCAN": 4.4, "r²SCAN+rVV10": 4.55, "PBEsol": 4.29, "RPBE": 3.83}, {"member": "RhAl (Al site)", "note": "Its own record lists a doubt.", "r²SCAN": 5.12, "r²SCAN+rVV10": 5.36, "PBEsol": 5.32, "RPBE": 4.38}, {"member": "RhAl (Rh site)", "note": "Its own record lists a doubt.", "r²SCAN": 4.01, "r²SCAN+rVV10": 4.19, "PBEsol": 4.07, "RPBE": 3.54}, {"member": "OsAl (Al site)", "note": "That vacancy isn't a plain one: when alone a host atom takes another element's site.", "r²SCAN": 6.53, "r²SCAN+rVV10": 6.72, "PBEsol": 6.65, "RPBE": 5.95}, {"member": "OsAl (Os site)", "note": "That vacancy isn't a plain one: with the guest a host atom takes another element's site.", "r²SCAN": 4.86, "r²SCAN+rVV10": 5.02, "PBEsol": 4.92, "RPBE": 4.36}, {"member": "IrAl (Al site)", "note": "Its own record lists a doubt.", "r²SCAN": 4.43, "r²SCAN+rVV10": 4.61, "PBEsol": 4.81, "RPBE": 4.0}, {"member": "IrAl (Ir site)", "note": "Its own record lists a doubt.", "r²SCAN+rVV10": 4.06, "PBEsol": 4.03, "RPBE": 3.48}, {"member": "PtAl₂ (Al site)", "note": "In the lowest interstitial at least one of the host's atoms has left its own site, which may take a high barrier. The values assume that such an atom stays near, though it may go off altogether and leave the guest with a vacancy. By the quicker settings, the guest in the undisturbed crystal lies about 2.0 eV higher, and would have a higher solution energy, a stronger binding to vacancies and perhaps a lower barrier, by up to that much. Its own record lists a doubt.", "r²SCAN": 1.59, "r²SCAN+rVV10": 1.61, "PBEsol": 1.61, "RPBE": 1.38}, {"member": "PtAl₂ (Pt site)", "note": "In the lowest interstitial at least one of the host's atoms has left its own site, which may take a high barrier. The values assume that such an atom stays near, though it may go off altogether and leave the guest with a vacancy. By the quicker settings, the guest in the undisturbed crystal lies about 2.0 eV higher, and would have a higher solution energy, a stronger binding to vacancies and perhaps a lower barrier, by up to that much. Its own record lists a doubt.", "r²SCAN": 2.71, "r²SCAN+rVV10": 2.66, "PBEsol": 2.31, "RPBE": 2.47}, {"member": "AuAl₂ (Al site)", "note": "In the lowest interstitial at least one of the host's atoms has left its own site, which may take a high barrier. The values assume that such an atom stays near, though it may go off altogether and leave the guest with a vacancy. By the quicker settings, the guest in the undisturbed crystal lies about 0.4 eV higher, and would have a higher solution energy, a stronger binding to vacancies and perhaps a lower barrier, by up to that much. Its own record lists a doubt.", "r²SCAN": 2.34, "r²SCAN+rVV10": 2.37, "PBEsol": 2.31, "RPBE": 1.97}, {"member": "AuAl₂ (Au site)", "note": "In the lowest interstitial at least one of the host's atoms has left its own site, which may take a high barrier. The values assume that such an atom stays near, though it may go off altogether and leave the guest with a vacancy. By the quicker settings, the guest in the undisturbed crystal lies about 0.4 eV higher, and would have a higher solution energy, a stronger binding to vacancies and perhaps a lower barrier, by up to that much. Its own record lists a doubt.", "r²SCAN": 3.89, "r²SCAN+rVV10": 3.84, "PBEsol": 3.34, "RPBE": 3.26}]}]}